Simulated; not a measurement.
{"material": "F-43m SiGe(110) on I4/mmm BaO₂(001)", "family": "junctions of semiconductors and insulators", "design": {"substrate": "BaO2", "film": "SiGe", "fit": 1}, "method": "One abrupt interface between two stoichiometric slabs in vacuum, at 0 K, with the film strained to the substrate. Indices are on the axes of each space group's standard setting. Each crystal was relaxed beforehand in r²SCAN+rVV10 in VASP. The learned potential PET-MAD ranked its faces and endings, and with D3 chose the arrangement, and but for magnetic metals and some other magnets set the film's thinning and inner displacements and each slab's far face, which DFT holds as they are. r²SCAN+rVV10 in our DFT code (PAW, 480 eV, dipole correction) relaxed up to 6 Å on each side of the interface, and the same atoms of each slab alone, for up to three pairs of endings. The values are those of the pair with the highest work of separation less the cost of its two cuts, which is the potential's less what the bare slabs gain in DFT. Band edges are those of the unstrained bulk crystals in HSE06, plus any spin–orbit shift from r²SCAN in VASP, lined up by the atoms' potentials in each slab's middle, and followed to the interface along any field there.", "check_against_measurements": {"summary": "The valence offsets were compared with published measurements on 103 pairs, whatever face was measured, and the conduction offsets on 40, many of them derived from measured gaps. They were 0.91 and 0.93 eV off (root mean square). Half of the valence offsets were within 0.38 eV, but 19 missed by over 1 eV, and the worst by 3.9 eV. Sorted afterwards, those with a face that is said to be made neutral by a partly filled plane, or with a warning of a field, did no better than predicting no change, and those with a gap of over 6 eV were about 1.2 eV off. The work and the dipole are unchecked. About a fifth of the library was added after this comparison: most of its magnets, ordered alloys and semimetals, every crystal of over 24 atoms, and those with Pr, Nd or a noble gas.", "properties": {"valence offset": {"bar": "missed, with a mean error in a change of 0.92 eV, against a bar of 0.35 and 1.76 for predicting no change", "least_change_taken_as_resolved": "0.95 eV"}, "conduction offset": {"bar": "missed, with a mean error in a change of 0.70 eV, against a bar of 0.35 and 1.42 for predicting no change", "least_change_taken_as_resolved": "0.95 eV"}}}, "known_limit": "Our DFT code often warns that a k-mesh, which is shifted off Γ, lacks the crystal's symmetry. For 107 bulk crystals with that warning, the HSE06 gaps were within 0.1 eV of VASP's. Its effect on the slabs is untested.", "warnings": ["Nothing tests how far the two crystals would react in time, or whether this interface could be grown. Other faces, endings or oxygen contents can give very different values."], "caution": "Some of these results are doubtful; see the notes after them.", "substrate": {"formula": "BaO2", "space_group": "I4/mmm", "lattice_lengths_A": [3.79, 3.79, 6.813], "face": "(001)", "cells_in_the_ending": 1, "outer_planes_before_relaxing": "O, Ba at 0.7 Å, O at 1.5 Å", "on_the_relaxed_bare_face": "each element's outermost atom lies at a depth of 0.0 Å for O and 0.8 Å for Ba", "hse06_gap_eV": 3.86, "r2scan_rvv10_gap_without_spin_orbit_coupling_eV": 2.68, "spin_orbit_coupling_included": true, "bare_ionisation_energy_eV": 5.54, "bare_electron_affinity_eV": 1.68}, "film": {"formula": "SiGe", "space_group": "F-43m", "lattice_lengths_A": [5.53, 5.53, 5.53], "face": "(110)", "cells_in_the_ending": 1, "outer_planes_before_relaxing": "SiGe, SiGe at 2.0 Å", "on_the_relaxed_bare_face": "each element's outermost atom lies at a depth of 0.0 Å for Ge and 0.8 Å for Si", "note": "The lattice lengths are the unstrained crystal's, and the bare levels the strained film's.", "hse06_gap_eV": 1.01, "r2scan_rvv10_gap_without_spin_orbit_coupling_eV": 0.72, "spin_orbit_coupling_included": true, "bare_ionisation_energy_eV": 5.1, "bare_electron_affinity_eV": 4.09}, "fit": "2 cells of SiGe(110) on 3 of BaO₂(001), with [1-10] along [100], in 43.1 Å² and 106 atoms; the film is strained by +2.8% and −3.1% in the plane and −0.4% along its normal", "values": {"valence_offset_eV": 1.14, "conduction_offset_eV": -1.71, "work_of_separation_J_per_m2": 1.43, "shortest_distance_across_A": 1.57, "interface_dipole_eV": 0.7, "alignment": "straddling (type I), with the lower conduction edge in SiGe and the higher valence edge in SiGe"}, "standard_errors": {}, "definitions": {"valence_offset_eV": "The film's valence edge less the substrate's.", "conduction_offset_eV": "The film's conduction edge less the substrate's.", "work_of_separation_J_per_m2": "The energy to part the interface into two relaxed slabs, with the film still strained.", "shortest_distance_across_A": "The shortest distance between an atom of the substrate and one of the film.", "interface_dipole_eV": "How far joining raises the film's levels against the substrate's, from where a common vacuum level puts them."}, "search": ["the learned potential PET-MAD, with D3's dispersion, relaxed 32 placings, and has a work of separation of 1.48 J/m² for this one", "BaO₂ ends, before relaxing and in one cell of its face, in O, Ba at 0.7 Å, O at 1.5 Å", "SiGe ends, before relaxing and in one cell of its face, in SiGe, SiGe at 2.0 Å", "the far face of SiGe, away from the interface, is capped with hydrogen, which the count of atoms includes"], "other_endings": [], "bonding": "shortest distance across 1.57 Å (Si–O, the film's atom first); contacts within 1.17 times their covalent radii and 0.7 Å of both atoms' shortest: Si–O 2.3 per nm² at 1.57 Å, Ge–O 2.3 per nm² at 1.95 Å", "structure": {"cell_A": [[3.79, 0.0, 0.0], [0.0, 11.371, 0.0], [0.0, 0.0, 57.6]], "symbols": "O Ba O O Ba O O Ba O O Ba O O Ba O O Ba O O Ba O O Ba O O Ba O O Ba O O Ba O O Ba O O Ba O O Ba O O Ba O O Ba O O Ba O O Ba O Ge Si Ge Si Ge Si Ge Si Ge Si Ge Si Ge Si Ge Si Ge Si Ge Si Ge Si Ge Si H H Ge Si Ge Si Ge Si Ge Si Ge Si Ge Si Ge Si Ge Si Ge Si Ge Si Ge Si Ge Si H H", "substrate_atoms": 54, "positions_from_the_learned_potential_A": [[3.79, 3.78, 6.94], [1.89, 1.88, 7.69], [3.78, 11.36, 8.43], [1.89, 1.9, 10.33], [3.79, 11.36, 11.07], [1.9, 1.9, 11.81], [3.79, 3.79, 13.73], [1.9, 1.9, 14.47], [0.0, 0.0, 15.22], [1.9, 1.9, 17.13], [0.0, 0.0, 17.88], [1.9, 1.9, 18.62], [3.79, 3.79, 20.54], [1.9, 1.88, 21.25], [3.78, 0.1, 22.02], [1.9, 1.85, 24.41], [3.69, 11.03, 24.7], [2.04, 2.41, 25.79], [3.79, 7.57, 6.94], [1.89, 5.67, 7.69], [3.78, 3.78, 8.43], [1.89, 5.69, 10.33], [3.79, 3.78, 11.07], [1.9, 5.69, 11.81], [3.79, 7.58, 13.73], [1.9, 5.69, 14.47], [0.0, 3.79, 15.22], [1.9, 5.69, 17.13], [0.0, 3.79, 17.88], [1.9, 5.69, 18.62], [3.79, 7.58, 20.54], [1.9, 5.69, 21.26], [0.01, 3.76, 22.02], [1.95, 5.69, 23.92], [0.09, 3.91, 24.67], [1.96, 5.71, 25.41], [3.79, 11.36, 6.94], [1.89, 9.46, 7.69], [3.78, 7.57, 8.43], [1.89, 9.48, 10.33], [3.79, 7.57, 11.07], [1.9, 9.48, 11.81], [3.79, 11.37, 13.73], [1.9, 9.48, 14.47], [0.0, 7.58, 15.22], [1.9, 9.48, 17.13], [0.0, 7.58, 17.88], [1.9, 9.48, 18.62], [3.79, 11.37, 20.54], [1.88, 9.47, 21.39], [3.79, 7.51, 22.0], [1.83, 9.46, 23.93], [0.04, 7.62, 24.57], [3.31, 9.21, 26.66], [2.96, 4.0, 49.39], [1.07, 5.39, 49.41], [1.07, 6.82, 47.49], [2.96, 2.56, 47.5], [2.96, 3.97, 45.55], [1.06, 5.41, 45.55], [1.06, 6.81, 43.61], [2.95, 2.56, 43.61], [2.95, 3.97, 41.66], [1.06, 5.41, 41.66], [1.06, 1.12, 39.71], [2.95, 2.56, 39.71], [2.95, 3.97, 37.76], [1.06, 5.41, 37.76], [1.06, 6.81, 35.81], [2.95, 2.56, 35.81], [2.95, 3.97, 33.87], [1.06, 5.41, 33.87], [1.07, 6.79, 31.86], [2.98, 2.57, 31.95], [3.24, 3.78, 29.9], [1.31, 5.27, 29.9], [1.2, 6.9, 28.18], [3.77, 1.75, 28.51], [2.96, 3.13, 50.66], [1.07, 6.24, 50.64], [2.96, 9.68, 49.39], [1.07, 11.08, 49.41], [1.07, 1.13, 47.49], [2.96, 8.25, 47.5], [2.96, 9.65, 45.55], [1.06, 11.09, 45.55], [1.06, 1.12, 43.61], [2.95, 8.25, 43.61], [2.95, 9.65, 41.66], [1.06, 11.09, 41.66], [1.06, 6.81, 39.71], [2.95, 8.25, 39.71], [2.95, 9.65, 37.76], [1.06, 11.09, 37.76], [1.06, 1.12, 35.81], [2.95, 8.25, 35.81], [2.95, 9.65, 33.87], [1.06, 11.09, 33.87], [1.07, 1.13, 31.96], [2.92, 8.29, 31.84], [2.72, 9.79, 29.92], [0.75, 11.3, 29.93], [1.85, 1.11, 27.21], [3.09, 8.36, 27.97], [2.96, 8.82, 50.66], [1.07, 0.55, 50.64]], "relaxed_positions_A": [[3.79, 3.78, 6.94], [1.89, 1.88, 7.69], [3.78, 11.36, 8.43], [1.89, 1.9, 10.33], [3.79, 11.36, 11.07], [1.9, 1.9, 11.81], [3.79, 3.79, 13.73], [1.9, 1.9, 14.47], [0.0, 0.0, 15.22], [1.9, 1.9, 17.13], [0.0, 0.0, 17.88], [1.9, 1.9, 18.62], [3.79, 3.79, 20.54], [1.9, 1.88, 21.25], [3.79, 0.09, 22.02], [1.88, 1.83, 24.36], [3.71, 11.04, 24.63], [2.06, 2.37, 25.74], [3.79, 7.57, 6.94], [1.89, 5.67, 7.69], [3.78, 3.78, 8.43], [1.89, 5.69, 10.33], [3.79, 3.78, 11.07], [1.9, 5.69, 11.81], [3.79, 7.58, 13.73], [1.9, 5.69, 14.47], [0.0, 3.79, 15.22], [1.9, 5.69, 17.13], [0.0, 3.79, 17.88], [1.9, 5.69, 18.62], [3.79, 7.58, 20.54], [1.9, 5.7, 21.25], [0.01, 3.76, 22.02], [1.94, 5.7, 24.01], [0.1, 3.89, 24.66], [1.98, 5.69, 25.49], [3.79, 11.36, 6.94], [1.89, 9.46, 7.69], [3.78, 7.57, 8.43], [1.89, 9.48, 10.33], [3.79, 7.57, 11.07], [1.9, 9.48, 11.81], [3.79, 11.37, 13.73], [1.9, 9.48, 14.47], [0.0, 7.58, 15.22], [1.9, 9.48, 17.13], [0.0, 7.58, 17.88], [1.9, 9.48, 18.62], [3.79, 11.37, 20.54], [1.89, 9.47, 21.35], [3.79, 7.49, 22.01], [1.84, 9.45, 23.92], [0.03, 7.62, 24.54], [3.37, 9.21, 26.64], [2.93, 4.0, 49.4], [1.03, 5.4, 49.41], [1.03, 6.82, 47.5], [2.93, 2.56, 47.5], [2.92, 3.97, 45.55], [1.03, 5.41, 45.56], [1.02, 6.81, 43.61], [2.92, 2.56, 43.61], [2.92, 3.97, 41.66], [1.02, 5.41, 41.66], [1.02, 1.12, 39.71], [2.92, 2.56, 39.71], [2.92, 3.97, 37.76], [1.02, 5.41, 37.76], [1.02, 6.81, 35.82], [2.92, 2.56, 35.82], [2.92, 3.97, 33.87], [1.02, 5.41, 33.87], [1.03, 6.8, 31.86], [2.96, 2.57, 31.95], [3.21, 3.77, 29.88], [1.29, 5.25, 29.92], [1.26, 7.03, 28.35], [3.78, 1.78, 28.46], [2.93, 3.13, 50.67], [1.03, 6.24, 50.65], [2.93, 9.68, 49.4], [1.03, 11.08, 49.41], [1.03, 1.13, 47.5], [2.93, 8.25, 47.5], [2.92, 9.65, 45.55], [1.03, 11.1, 45.56], [1.02, 1.12, 43.61], [2.92, 8.25, 43.61], [2.92, 9.65, 41.66], [1.02, 11.09, 41.66], [1.02, 6.81, 39.71], [2.92, 8.25, 39.71], [2.92, 9.65, 37.76], [1.02, 11.09, 37.76], [1.02, 1.12, 35.82], [2.92, 8.25, 35.82], [2.92, 9.65, 33.87], [1.02, 11.09, 33.87], [1.04, 1.13, 31.96], [2.89, 8.28, 31.86], [2.66, 9.79, 29.96], [0.72, 11.31, 29.91], [1.85, 1.07, 27.17], [3.14, 8.41, 27.96], [2.93, 8.82, 50.67], [1.03, 0.55, 50.65]], "largest_force_eV_per_A": 0.074}, "notes_on_the_results": {"warnings": ["Alone, the slab of SiGe has states deep in its gap, as a face that isn't fully reconstructed does. Its bare levels, the dipole and the work may therefore be far from a real surface's, and so may the line-up where the crystals hardly bond.", "The joined cell has rearranged, moving an atom of O in BaO₂ by 1.9 Å and an atom of Si in SiGe by 1.2 Å, and another search could end elsewhere.", "The crystals have begun to react or mix, and the values include that. These atoms have lost at least half of their shortest bonds to their own crystal, and are bonded to the other: 1 O of BaO₂ (from O to Si)."]}, "run_times": ["structure search with the learned potential PET-MAD and D3 (106 atoms): 157 s on 16 vCPUs (Intel Xeon).", "r²SCAN+rVV10 potentials and edges of a bulk crystal in our DFT code, 2 runs (2 to 3 atoms): 3 to 4 s each on 16 vCPUs (AMD EPYC, Intel Xeon).", "HSE06 band edges of a bulk crystal in our DFT code, 2 runs (2 to 3 atoms): 4 to 8 s each on 16 vCPUs (AMD EPYC).", "r²SCAN+rVV10 relaxation of a slab in our DFT code, 3 runs (52 to 106 atoms): 63 to 715 s each on 16 vCPUs (Intel Xeon).", "r²SCAN+rVV10 single point of a slab in our DFT code, 3 runs (52 to 106 atoms): 13 to 185 s each on 16 vCPUs (AMD EPYC, Intel Xeon)."]}